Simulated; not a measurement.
{"material": "amorphous Si₄₉La₄₂Ti₉ oxynitride with 36% N", "family": "silicate, aluminate and oxynitride glasses", "design": {"Al": 0, "Mg": 0, "Sr": 0, "La": 42, "Y": 0, "Sc": 0, "Ta": 0, "Ti": 9, "nitrogen": 36}, "nominal_atomic_percent": {"Si": 19.47, "La": 16.69, "Ti": 3.58, "O": 38.57, "N": 21.7}, "method": "One small cell of this glass, which a learned potential quenched from the melt. r²SCAN in the DFT code relaxed the atoms without spin, in a cell whose volume the potential had set, and HSE06 was run on the result. A gap lies between a cell's highest filled and lowest empty levels at Γ, so tail and defect states count. The formation energy is from the elements' crystals and O₂ and N₂ molecules, with no correction. The quench is many orders of magnitude faster than any real melt's, and the glass has no hydrogen or pores, so a deposited film may be denser or lighter. This composition may crystallise, unmix or lose nitrogen when it is really melted.", "check_against_measurements": "None of these values has been checked against measurements.", "atoms_in_the_cell": {"La": 13, "N": 17, "O": 30, "Si": 16, "Ti": 2}, "shows_crystalline_order": false, "formation_energy_ev_per_atom": -2.593, "r2scan_gap_ev": 3.126, "hse06_gap_ev": 4.169, "relaxation": {"converged": true, "steps": 10, "energy_change_ev": -0.184, "largest_force_left_ev_per_angstrom": 0.043}, "structure_from_the_learned_potential": {"cubic_cell_side_angstrom": 10.366, "positions_angstrom": {"La": [[1.322, 3.344, 6.675], [4.588, 7.702, 6.649], [8.46, 3.94, 3.316], [9.057, 8.629, 5.358], [8.721, 10.11, 8.717], [6.019, 1.018, 5.476], [3.733, 0.144, 8.889], [8.419, 4.454, 7.387], [4.391, 6.35, 2.673], [4.772, 2.82, 1.373], [2.275, 10.066, 5.039], [1.085, 8.654, 1.586], [0.615, 5.021, 0.133]], "N": [[0.391, 3.754, 2.634], [8.44, 9.11, 2.812], [7.765, 2.233, 9.034], [5.101, 3.258, 9.44], [2.182, 2.053, 4.387], [1.693, 7.377, 9.566], [6.268, 3.277, 6.875], [9.463, 2.966, 5.896], [6.747, 7.534, 0.917], [6.479, 5.792, 9.49], [3.749, 5.565, 0.031], [4.626, 7.978, 9.114], [5.569, 5.548, 5.245], [2.251, 2.1, 0.988], [3.185, 4.279, 3.096], [8.345, 1.428, 3.828], [3.458, 8.156, 1.186]], "O": [[5.557, 9.176, 2.722], [8.362, 5.799, 5.223], [7.45, 2.926, 1.412], [0.151, 0.533, 2.485], [6.177, 5.005, 1.849], [7.238, 8.48, 8.72], [1.884, 1.797, 8.424], [9.91, 2.652, 0.112], [1.495, 6.204, 2.17], [0.051, 0.324, 5.458], [8.154, 0.427, 6.363], [3.187, 7.312, 4.713], [1.626, 6.744, 6.803], [0.594, 10.178, 10.081], [8.714, 5.463, 0.983], [8.397, 0.672, 0.93], [4.492, 5.249, 7.691], [10.127, 8.408, 7.663], [5.632, 0.943, 7.996], [0.131, 4.536, 8.297], [1.284, 5.346, 4.704], [4.617, 0.344, 0.765], [4.924, 2.35, 3.801], [3.752, 3.627, 5.806], [4.411, 9.897, 5.919], [0.76, 8.005, 4.498], [6.849, 7.878, 5.859], [2.374, 9.064, 7.474], [2.924, 10.016, 2.784], [6.861, 7.042, 3.426]], "Si": [[3.368, 7.225, 10.084], [5.11, 4.405, 6.384], [1.701, 6.859, 5.17], [3.527, 3.07, 4.241], [1.298, 7.924, 7.991], [1.568, 4.87, 3.122], [7.135, 5.801, 0.775], [6.185, 2.437, 8.408], [6.995, 8.356, 2.402], [8.841, 0.377, 2.555], [4.176, 9.56, 1.826], [6.233, 7.585, 9.602], [6.907, 6.49, 4.984], [8.303, 2.228, 0.26], [4.909, 4.948, 9.308], [9.17, 1.392, 5.378]], "Ti": [[1.313, 2.079, 2.64], [1.056, 1.576, 10.06]]}}, "structure_relaxed_by_dft": {"cubic_cell_side_angstrom": 10.366, "positions_angstrom": {"La": [[1.367, 3.374, 6.683], [4.622, 7.689, 6.663], [8.499, 3.941, 3.394], [9.104, 8.638, 5.467], [8.583, 10.132, 8.802], [6.068, 1.001, 5.547], [3.779, 0.135, 8.786], [8.439, 4.482, 7.426], [4.378, 6.345, 2.607], [4.788, 2.768, 1.37], [2.295, 10.057, 5.042], [1.103, 8.669, 1.577], [0.654, 4.984, 0.151]], "N": [[0.413, 3.761, 2.635], [8.388, 9.124, 2.839], [7.8, 2.336, 9.098], [5.073, 3.236, 9.431], [2.19, 2.051, 4.352], [1.636, 7.365, 9.561], [6.288, 3.26, 6.891], [9.496, 3.014, 5.879], [6.746, 7.538, 0.854], [6.431, 5.789, 9.43], [3.681, 5.553, 10.346], [4.568, 7.959, 9.087], [5.638, 5.573, 5.287], [2.24, 2.049, 0.997], [3.226, 4.248, 3.084], [8.393, 1.449, 3.85], [3.421, 8.14, 1.143]], "O": [[5.515, 9.077, 2.701], [8.398, 5.972, 5.275], [7.509, 2.964, 1.498], [0.14, 0.489, 2.5], [6.1, 4.996, 1.718], [7.15, 8.441, 8.614], [1.901, 1.766, 8.392], [9.945, 2.635, 0.18], [1.547, 6.2, 2.206], [0.096, 0.349, 5.439], [8.223, 0.48, 6.423], [3.183, 7.3, 4.796], [1.482, 6.742, 6.807], [0.531, 10.202, 10.084], [8.698, 5.477, 0.867], [8.368, 0.693, 0.951], [4.459, 5.234, 7.663], [10.066, 8.45, 7.727], [5.806, 0.912, 8.079], [0.171, 4.471, 8.319], [1.301, 5.331, 4.713], [4.638, 0.307, 0.74], [4.961, 2.289, 3.831], [3.792, 3.614, 5.785], [4.36, 10.037, 6.143], [0.762, 8.012, 4.499], [6.768, 8.037, 5.652], [2.32, 9.051, 7.463], [2.952, 9.981, 2.781], [6.88, 6.946, 3.334]], "Si": [[3.31, 7.209, 10.049], [5.14, 4.4, 6.381], [1.676, 6.857, 5.186], [3.562, 3.03, 4.233], [1.238, 7.941, 8.002], [1.608, 4.854, 3.136], [7.114, 5.79, 0.703], [6.224, 2.461, 8.447], [6.989, 8.318, 2.375], [8.826, 0.373, 2.57], [4.173, 9.527, 1.789], [6.179, 7.567, 9.561], [6.921, 6.564, 4.94], [8.334, 2.274, 0.323], [4.861, 4.923, 9.286], [9.221, 1.423, 5.393]], "Ti": [[1.283, 2.05, 2.637], [1.06, 1.565, 10.032]]}}, "run_times": ["a learned potential's quench at 7 K/ps in LAMMPS, 4 melts to a run, 4 runs (398 to 400 atoms): 3,505 to 3,554 s each on 4 vCPUs (AMD EPYC).", "a learned potential's quench of 6 small cells in LAMMPS (78 atoms): 197 s on 4 vCPUs (AMD EPYC).", "r²SCAN relaxation, 6 runs (78 atoms): 33 to 71 s each on 16 vCPUs (AMD EPYC, Intel Xeon).", "r²SCAN single point, 6 runs (78 atoms): 9 to 15 s each on 16 vCPUs (AMD EPYC, Intel Xeon).", "HSE06 single point, 6 runs (78 atoms): 15 to 36 s each on 16 vCPUs (AMD EPYC, Intel Xeon)."]}